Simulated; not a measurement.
{"title": "Ag dissolved in NbO-type WN", "series": ["Ag in conducting nitrides, between the sites", "Ag in conducting nitrides, on a metal's site", "Ag in conducting nitrides, on a non-metal's site", "Guests in NbO-type WN, between the sites", "Guests in NbO-type WN, on the N site", "Guests in NbO-type WN, on the W site"], "method": "Plane-wave PAW DFT in our DFT code, in a neutral periodic cell of the ideal crystal, of fixed size, at 0 K, with no zero-point energy or spin–orbit coupling. The learned potential PET-OMat-S 1.0 proposed starting structures, and gives none of the values. r²SCAN relaxed them with quicker settings: a 2×2×2 k-mesh, a smearing of 0.2 eV, coarser grids, larger cores for a host's late metals, and plane waves that fade out around 390 eV. r²SCAN's energies are single points at those structures, on a 6×6×6 mesh (interpolated from a coarser one) with that cutoff at 510 eV and a search for lower electronic and magnetic states, and are extrapolated from a smearing of 0.1 eV to none. PBEsol, RPBE and optB86b-vdW gave single points on the coarse mesh, with spin only where r²SCAN has moments and with those structures stretched to each one's own lattice, and take r²SCAN's correction for the mesh.", "definitions": "A solution energy is that of putting one guest atom in the crystal, and is positive where that costs energy. The guest comes from face-centred cubic Ag. A removed host atom goes to a reservoir at either of two limits. Each is where the host meets that pure element (body-centred cubic W; N₂ gas) or, if that comes first, where the other element's vacancies cost nothing. Each method has its own limits, which are named as in r²SCAN. These are outer bounds, which ignore antisites, the host's other compounds and any that the guest would form. A relaxation volume is by how much the defect would swell a free crystal, from the cell's pressure. The strain energy is roughly what that swelling would take off the solution energy, and hasn't been taken off. A route's highest saddle includes the making of any vacancy, and so is its activation energy in equilibrium, along its easiest direction. Routes and sites that aren't listed aren't compared, and may be lower.", "known_errors": "These solution energies haven't been checked against measurements. Interstitials' barriers in compounds haven't been checked against measurements. In tests, a final mesh 1.6 times as dense moved 9 solution energies by 0.03 eV on average (0.9% of their size, and 0.06 eV at most). Cells of twice the size moved 15 solution energies by 0.05 eV on average (1.4% of their size, and 0.19 eV at most). VASP in our DFT code's place moved 9 solution energies by 0.01 eV on average (0.3% of their size, and 0.03 eV at most).", "host": {"name": "NbO-type WN", "structure": "NbO type, which is rock salt with ordered vacancies on a quarter of both sites", "space_group": "Pm-3m (221)", "r²SCAN lattice constants, Å": [4.101, 4.101, 4.101], "r²SCAN bulk modulus, GPa": 371, "supercell": "96 sites, at least 11.6 Å from their images", "formation energy, eV per atom": {"r²SCAN": -0.48, "PBEsol": -0.55, "RPBE": -0.24, "optB86b-vdW": -0.54}, "r²SCAN mean Bader charges, e": {"W": 1.51, "N": -1.51}, "r²SCAN chemical potentials, in eV from the pure elements'": {"W-rich": {"W": 0.0, "N": -0.96}, "N-rich": {"W": -0.96, "N": 0.0}}}, "sites": {"on the W site": {"solution energy, eV": {"against pure W": {"r²SCAN": 4.65, "PBEsol": 4.66, "RPBE": 4.47, "optB86b-vdW": 4.59}, "W-rich": {"r²SCAN": 4.65, "PBEsol": 4.66, "RPBE": 4.47, "optB86b-vdW": 4.59}, "N-rich": {"r²SCAN": 3.69, "PBEsol": 3.56, "RPBE": 4.0, "optB86b-vdW": 3.5}}, "agreement": "r²SCAN, PBEsol, RPBE and optB86b-vdW put its value against pure W from 4.47 to 4.66 eV, a spread of 4% of r²SCAN's value.", "in r²SCAN": {"guest's nearest atoms' distances, Å": {"N": [2.18, 2.18, 2.19, 2.19]}, "guest's Bader charge, e": 0.4, "guest's Bader volume, Å³": 13.4, "guest's moment, μB": 0.0, "relaxation volume, Å³": 3.5, "those distances in the perfect crystal, Å": {"N": [2.05, 2.05, 2.05, 2.05]}, "guest's distance from the site, Å": 0.0, "largest move of a host atom, Å": 0.14, "strain energy of the fixed cell, eV": 0.01, "atoms around the guest (x y z from it, Å)": "N 2.18 0.00 0.00; N -2.18 0.00 0.00; N 0.00 0.00 -2.19; N 0.00 0.00 2.19; W -2.11 -1.99 0.00; W 2.11 -1.99 0.00; W -2.11 2.00 0.00; W 2.11 2.00 0.00; W 0.00 2.00 -2.12; W 0.00 2.00 2.12; W 0.00 -2.00 -2.12; W 0.00 -2.00 2.12"}}, "on the N site": {"solution energy, eV": {"against pure N": {"r²SCAN": 5.45, "PBEsol": 5.32, "RPBE": 4.89, "optB86b-vdW": 5.37}, "W-rich": {"r²SCAN": 4.49, "PBEsol": 4.23, "RPBE": 4.42, "optB86b-vdW": 4.29}, "N-rich": {"r²SCAN": 5.45, "PBEsol": 5.32, "RPBE": 4.89, "optB86b-vdW": 5.37}}, "agreement": "r²SCAN, PBEsol, RPBE and optB86b-vdW put its value against pure N from 4.89 to 5.45 eV, a spread of 10% of r²SCAN's value.", "in r²SCAN": {"guest's nearest atoms' distances, Å": {"N": [2.31, 2.31, 2.31, 2.31, 2.91], "W": [2.59, 2.59, 2.59, 2.59]}, "guest's Bader charge, e": -0.15, "guest's Bader volume, Å³": 14.7, "guest's moment, μB": 0.0, "relaxation volume, Å³": 10.8, "those distances in the perfect crystal, Å": {"W": [2.05, 2.05, 2.05, 2.05]}, "guest's distance from the site, Å": 1.18, "largest move of a host atom, Å": 0.22, "strain energy of the fixed cell, eV": 0.12, "atoms around the guest (x y z from it, Å)": "N 0.00 -2.13 -0.88; N 0.00 2.13 -0.88; N 2.13 0.00 -0.88; N -2.13 0.00 -0.88; W 0.00 -2.26 1.26; W 0.00 2.26 1.26; W 2.26 0.00 1.26; W -2.26 0.00 1.26; N 0.00 0.00 -2.91; W 2.08 2.08 -0.85; W -2.08 -2.08 -0.85; W 2.08 -2.08 -0.85; W -2.08 2.08 -0.85"}}, "added, as an interstitial": {"solution energy, eV": {"r²SCAN": 5.14, "PBEsol": 4.66, "RPBE": 5.03, "optB86b-vdW": 4.75}, "agreement": "r²SCAN, PBEsol, RPBE and optB86b-vdW put it from 4.66 to 5.14 eV, a spread of 9% of r²SCAN's value.", "in r²SCAN": {"form": "The guest is on a site of W, 0.05 Å from its centre. An atom of W (3.2 Å from the guest) lies off the sites, 2.12 Å from an atom of N.", "guest's nearest atoms' distances, Å": {"N": [2.15, 2.16, 2.21, 2.23]}, "guest's Bader charge, e": 0.39, "guest's Bader volume, Å³": 13.4, "guest's moment, μB": 0.0, "relaxation volume, Å³": 12.1, "atoms around the guest (x y z from it, Å)": "N 2.15 0.00 -0.05; N -0.05 0.00 2.16; N -2.20 0.00 -0.13; N -0.15 0.00 -2.23; W 2.07 1.97 -0.03; W 2.07 -1.98 -0.03; W -0.03 1.99 2.07; W -0.03 -2.00 2.07; W -2.15 2.08 0.00; W -2.15 -2.09 0.00; W 0.02 2.08 -2.16; W 0.02 -2.08 -2.16; W -2.29 0.00 -2.25; N 2.02 2.02 2.01; N 2.02 -2.03 2.01", "strain energy of the fixed cell, eV": 0.15}}}, "compared": {"W-rich": {"lowest of these sites": {"r²SCAN": "N site", "PBEsol": "N site", "RPBE": "N site", "optB86b-vdW": "N site"}, "each route's highest saddle over the guest on its lowest site, eV": {"as an interstitial": {"r²SCAN": 4.46, "PBEsol": 4.49, "RPBE": 4.31, "optB86b-vdW": 4.28}}}, "N-rich": {"lowest of these sites": {"r²SCAN": "W site", "PBEsol": "W site", "RPBE": "W site", "optB86b-vdW": "W site"}, "each route's highest saddle over the guest on its lowest site, eV": {"as an interstitial": {"r²SCAN": 5.25, "PBEsol": 5.16, "RPBE": 4.73, "optB86b-vdW": 5.06}}}}, "run_times": ["r²SCAN relaxation of the perfect supercell, in our DFT code (96 atoms): 46 s on 16 vCPUs (AMD EPYC).", "r²SCAN single points at the full cutoff, on the fine mesh with a search for lower electronic states, and on the coarse mesh, in our DFT code, 6 runs (96 to 97 atoms): 557 to 961 s each on 16 vCPUs (AMD EPYC, Intel Xeon).", "single points in PBEsol, RPBE, optB86b-vdW, in our DFT code, 4 runs (96 to 97 atoms): 85 to 354 s each on 8 vCPUs (AMD EPYC, Intel Xeon).", "relaxations of a reference crystal or molecule in each functional, in our DFT code, 8 runs (1 to 6 atoms): 6 to 20 s each on 8 vCPUs (AMD EPYC).", "a search for single sites' forms with the learned potential PET-OMat-S 1.0, which only proposes structures, 2 runs (96 atoms): 53 to 92 s each on 4 vCPUs (AMD EPYC).", "r²SCAN relaxations of one site, in our DFT code, 2 runs (96 atoms): 59 to 65 s each on 8 vCPUs (AMD EPYC).", "a search for forms and paths with the learned potential PET-OMat-S 1.0, which only proposes structures (97 atoms): 899 s on 8 vCPUs (Intel Xeon).", "a stretch of the search for the lowest path, which is many r²SCAN relaxations and elastic bands, in our DFT code, 2 runs (97 atoms): 1,428 to 1,732 s each on 16 vCPUs (AMD EPYC).", "a search for forms and paths with the learned potential PET-MAD-S 1.6, which only proposes structures (97 atoms): 6,894 s on 8 vCPUs (AMD EPYC).", "single points in HSE06, in our DFT code (97 atoms): 35 s on one H200."]}